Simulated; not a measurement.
{"formula": "Sr6Ta2O11", "space_group": "P1", "property": "surface energy and band edges", "of": {"face": "(1 0 0)", "terminations": ["Sr (out of SrO2), with SrO at 1.29 Å, SrO3 at 1.57 Å, half a plane of O at 2.05 Å, Ta (out of SrTa) at 2.30 Å, O (out of SrO) at 2.43 Å and O at 2.70 Å beneath it as cut", "Sr (out of SrO), with Sr (out of SrTa) at 0.15 Å, half a plane of O at 0.33 Å, O at 0.53 Å, O at 1.27 Å, Sr at 1.56 Å, Ta at 1.80 Å, Sr at 1.97 Å, 2 O (out of SrO2) at 2.40 Å and SrO at 2.62 Å beneath it as cut"]}, "method": {"name": "r²SCAN on a slab", "program": "dft"}, "notes": ["The cut isn't flat, but goes round some atoms.", "The cut breaks 21.1 Sr–O (2.41 to 2.84 Å) bonds per nm², for the two new faces together.", "The slab's two sides differ, so its energy and stress are their means, and any pair of numbers is in the order of the terminations.", "The slab is bare and stoichiometric. A learned potential (PET-OMat) chose its cut.", "The values leave out spin–orbit coupling.", "The remaining notes are on the crystal's structure and ground state.", "In a wide-gap oxide of Ti, V, Nb, Ta, Mo or W, the gap in r²SCAN is typically 0 to 15% below the measured edge of absorption, by our tests."], "caution": "Some of these results are doubtful; see the notes after them.", "structure": {"cell": {"a": 5.954, "b": 5.966, "c": 19.298, "alpha": 81.73, "beta": 82.44, "gamma": 60.07}, "sites": [["Sr", "1a", 0, 0, 0], ["Sr", "1a", 0.0256, 0.0806, 0.8167], ["Sr", "1a", 0.1771, 0.2619, 0.4031], ["Sr", "1a", 0.227, 0.3584, 0.2198], ["Sr", "1a", 0.3083, 0.3153, 0.031], ["Sr", "1a", 0.3883, 0.4431, 0.6894], ["Sr", "1a", 0.4731, 0.588, 0.5004], ["Sr", "1a", 0.5251, 0.634, 0.318], ["Sr", "1a", 0.6629, 0.7177, 0.9021], ["Sr", "1a", 0.6915, 0.7953, 0.7196], ["Sr", "1a", 0.8275, 0.8898, 0.53], ["Sr", "1a", 0.8763, 0.0434, 0.1891], ["Ta", "1a", 0.0281, 0.2448, 0.6099], ["Ta", "1a", 0.3413, 0.3997, 0.8602], ["Ta", "1a", 0.6735, 0.6795, 0.1099], ["Ta", "1a", 0.8482, 0.9567, 0.3596], ["O", "1a", 0.004, 0.6796, 0.1099], ["O", "1a", 0.0535, 0.5185, 0.796], ["O", "1a", 0.0815, 0.0699, 0.2971], ["O", "1a", 0.0965, 0.6712, 0.9241], ["O", "1a", 0.1481, 0.7036, 0.4169], ["O", "1a", 0.1602, 0.061, 0.5296], ["O", "1a", 0.1858, 0.4721, 0.5815], ["O", "1a", 0.2167, 0.1076, 0.6906], ["O", "1a", 0.2324, 0.1551, 0.9129], ["O", "1a", 0.4445, 0.6447, 0.8031], ["O", "1a", 0.4839, 0.8052, 0.0295], ["O", "1a", 0.5164, 0.0378, 0.1381], ["O", "1a", 0.5402, 0.5542, 0.1903], ["O", "1a", 0.5434, 0.2004, 0.3057], ["O", "1a", 0.5893, 0.1205, 0.7991], ["O", "1a", 0.6265, 0.2902, 0.925], ["O", "1a", 0.6256, 0.8415, 0.4226], ["O", "1a", 0.6985, 0.5753, 0.6103], ["O", "1a", 0.7523, 0.239, 0.4221], ["O", "1a", 0.8009, 0.0872, 0.6374], ["O", "1a", 0.8986, 0.3212, 0.0817], ["O", "1a", 0.9287, 0.6892, 0.2947]], "relaxed_in": "r²SCAN", "starting_structure": "a guess, made by putting other elements into another crystal's structure, and relaxing or resizing it with learned potentials", "slab": {"atoms": 114, "thickness_A": 15.4, "surface_cell": {"a": 5.97, "b": 19.3, "gamma": 81.7}}}, "values": {"mean_surface_energy_J_per_m2": null, "ionisation_energy_eV": null, "electron_affinity_eV": null}, "ground_state": {"method": "r²SCAN", "program": "dft", "energy_above_hull_meV_per_atom": 0, "magnetic_order": "none"}, "notes_on_the_results": {"notes": ["As cut, the slab has an electric field inside, from a polar cut or from charge that passes between its sides, and it wasn't relaxed. Another termination of this face needn't have one. Such a field tilts a slab's levels, and makes its energy depend on its thickness. So its figures are unreliable, and none is given as a value."], "on_the_method": {"known_error": "None applies, since it gives no value."}}, "run_times": {"this_property": ["The learned potential PET-OMat, first guess at the structure, which DFT may not use (38 atoms): 19 s on 4 vCPUs (AMD EPYC).", "The learned potential PET-OMat, screening and relaxations of candidate slabs, 7 runs: from 2.2 min (at most 128 atoms, 1 face) to 11 min (at most 128 atoms, 16 faces) on 16 vCPUs, summing to 37 min.", "r²SCAN single point, 32 runs: from 14 s (38 atoms, 40 k-points) to 8.6 min (38 atoms, 480 k-points) on 16 vCPUs, summing to 1.8 h.", "r²SCAN single point, 2 runs (190 atoms, 30 k-points, cell with vacuum): 12 to 14 min each on 32 vCPUs (Intel Xeon).", "r²SCAN single point with band energies, 2 runs (38 atoms, 16 k-points, bands at 1 k-point): 7 to 19 s each on 16 vCPUs.", "HSE06 single point with band energies (38 atoms, 16 k-points, bands at 3 k-points): 2.5 min on 32 vCPUs (Intel Xeon).", "Together these used 54 vCPU-hours.", "These runs were for 11 cuts of its faces together."]}}